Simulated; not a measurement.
{"formula": "Fr2YAgI6", "space_group": "Fm-3m", "property": "band gap", "method": {"name": "HSE06, without phonons or spin–orbit coupling, but for the values that name the coupling", "program": "dft", "known_error": "In our tests on 80 compounds of Cu or Ag, HSE06 missed the measured gap by 0.35 eV on average, and was usually too narrow."}, "notes": ["The change that spin–orbit coupling makes to the gap is from HSE06 made self-consistent with it.", "The remaining notes are on the crystal's structure and ground state.", "Nearly all the compounds of Fr from which the hull is built are copies of like elements' compounds, so a missing competing phase is likelier than usual."], "structure": {"cell": {"a": 11.991}, "sites": [["Fr", "8c", 0.25, 0.25, 0.25], ["Ag", "4a", 0, 0, 0], ["Y", "4b", 0.5, 0.5, 0.5], ["I", "24e", 0.2496, 0, 0]], "relaxed_in": "r²SCAN+rVV10", "starting_structure": "a guess, made by putting other elements into another crystal's structure, with its cell estimated from like compounds, by learned potentials and a fit to DFT's volumes"}, "values": {"band_gap_eV": 3.66, "gap_type": "indirect", "valence_top_at": "L", "conduction_bottom_at": "Γ", "least_direct_gap_eV": 3.77, "least_direct_gap_at": "Γ", "band_gap_with_spin_orbit_eV": 3.38, "least_direct_gap_with_spin_orbit_eV": 3.53}, "ground_state": {"method": "r²SCAN+rVV10", "program": "dft", "energy_above_hull_meV_per_atom": 12, "band_gap_eV": 3.11, "band_gap_with_spin_orbit_eV": 2.88, "magnetic_order": "none"}, "run_times": {"this_property": ["HSE06 single point with band energies (10 atoms, 16 k-points, bands at 3 k-points): 14 s on 32 vCPUs (Intel Xeon).", "HSE06 single point (10 atoms, 2×2×2 k-mesh): 12 s on 16 vCPUs (Intel Xeon).", "HSE06+SOC single point (10 atoms, 2×2×2 k-mesh): 2.3 min on 32 vCPUs (Intel Xeon).", "Together these used 84 vCPU-minutes."]}}